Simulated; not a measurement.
{"formula": "CmBN2", "space_group": "R-3c", "property": "orbital make-up of the electronic states", "method": {"name": "r²SCAN, with Löwdin's projections of the states", "program": "our DFT code", "known_error": "In our tests on 61 crystals, our DFT code and VASP agreed within 0.05 eV on a centre and 1 point on a share nine times in ten, but another choice of orbitals often changes a share by 10 to 60% of itself, and typically moves a centre by 0.1 eV, or by 0.3 for an early metal's d and 0.7 for a metal's p."}, "notes": ["Our DFT code projects the states on free atoms' orbitals, made orthogonal by Löwdin's method, and our own script averages over energy, so counts and shares are approximate.", "A shell's centre is the mean energy of the middle 80% of its filled states, over all its element's atoms, and its marks are the means around their 10% and 90% points. Its count includes its share of the bonds, so a formally empty shell has one too.", "What a shell has below the lowest energy that is counted, as in the 2s bands of N, O and F, is left out, so its count can be short.", "Energies are from the valence-band top, and states are counted down to −12 eV. A shell may have gaps between its marks, so its centre is a mean and needn't be a level. Weight in a distant band can pull a mark far out, and the centre too.", "In reality the 5f states of Cm are much changed by spin–orbit coupling and by correlation, which are left out, so their figures are only a rough guide.", "The shares of the highest filled and the lowest empty state are means over any states that are degenerate with them. Those within 0.3 eV can differ, since a flatter band nearby can outweigh that state.", "The rest of the states lies in shells that aren't named, such as most elements' outer s, or in no orbital, as between the atoms. Most metals' empty p shells aren't projected on, so their neighbours' counts and shares take in part of that weight.", "The d shell of Cm is wide enough to take in part of the neighbours' states, so its weight in the filled states can be too high.", "The remaining notes are on the crystal's structure and ground state.", "Nearly all the compounds of Cm from which the hull is built are copies of like elements' compounds, so a missing competing phase is likelier than usual.", "The gap in r²SCAN is typically 20 to 30% too narrow, by our tests.", "With spin–orbit coupling a gap in r²SCAN is usually too narrow, so it needn't be nearer the real one than the gap without.", "r²SCAN can choose the wrong magnetic order, or give one to a crystal that really has none."], "caution": "The crystal's structure or ground state is in some doubt; see the notes after the results.", "structure": {"cell": {"a": 12.05, "c": 6.826}, "sites": [["Cm", "18e", 0.4538, 0, 0.25], ["B", "18e", 0.1199, 0, 0.25], ["N", "18e", 0.2419, 0, 0.25], ["N", "18e", 0.8771, 0, 0.25]], "relaxed_in": "r²SCAN", "starting_structure": "a guess, made by putting other elements into another crystal's structure, with its cell estimated from like compounds, by learned potentials and a fit to DFT's volumes"}, "values": {"filled_shells": {"Cm 6d": {"electrons_per_atom": 1.4, "centre_eV": -2.69, "lower_mark_eV": -5.7, "upper_mark_eV": -0.8}, "Cm 5f": {"electrons_per_atom": 7.1, "centre_eV": -1.63, "lower_mark_eV": -2.5, "upper_mark_eV": -0.8}, "B 2p": {"electrons_per_atom": 1.3, "centre_eV": -4.27, "lower_mark_eV": -6.5, "upper_mark_eV": -1.9}, "N 2p": {"electrons_per_atom": 4.1, "centre_eV": -2.81, "lower_mark_eV": -6.4, "upper_mark_eV": -0.5}}, "shares_within_0.3_eV_of_the_valence_band_top_percent": {"N 2p": 64, "Cm 5f": 26, "Cm 6d": 5, "B 2p": 1, "the rest": 4}, "shares_within_0.3_eV_of_the_conduction_band_bottom_percent": {"Cm 6d": 45, "Cm 5f": 35, "B 2p": 12, "N 2p": 5, "the rest": 3}, "shares_of_the_highest_filled_state_percent": {"N 2p": 70, "Cm 5f": 22, "Cm 6d": 3, "B 2p": 1, "the rest": 4}, "shares_of_the_lowest_empty_state_percent": {"Cm 6d": 57, "Cm 5f": 21, "B 2p": 16, "N 2p": 4, "the rest": 2}}, "ground_state": {"method": "r²SCAN", "program": "our DFT code", "energy_above_hull_meV_per_atom": 0, "magnetic_order": "antiferromagnetic"}, "notes_on_the_results": {"notes": ["The remaining notes are on the crystal's structure and ground state.", "The ground state's band edges weren't searched for again with spin–orbit coupling, so its gap with that may be too wide."]}, "run_times": {"this_property": ["Our DFT code, r²SCAN single point with density of states (48 atoms, 3×3×3 k-mesh, 7×7×7 k-mesh for the density of states, spin-polarised): 8.4 min on 16 vCPUs (Intel Xeon)."]}}